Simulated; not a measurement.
{"property": "nucleation of a metal on a surface: a small cluster, flat against heaped", "metal": "Rh", "atoms": 6, "substrate": "bare monoclinic HfO₂(-111)", "series": ["Rh clusters on bare monoclinic HfO₂(-111), by the number of atoms", "Clusters of 6 atoms on bare monoclinic HfO₂(-111), by the metal", "Clusters of 6 Rh atoms, by the substrate"], "slab": "The slab was cut from the bulk crystal, with 3 trilayers, of which the lowest is held. Its back is bare and relaxed. Its cell has 108 atoms.", "method": "Plane-wave PAW DFT, with a dipole correction, a 2×2 k-mesh and 0.03 eV of Gaussian smearing, from which the energies are extrapolated to none. r²SCAN+rVV10 (cutoff 570 eV) chose the structures. PBEsol (510 eV) and rev-vdW-DF2 (510 eV) relaxed those again wherever they give a value, with no wider search. All are on r²SCAN+rVV10's lattice. HSE06+D3(BJ) (510 eV) gives single points on r²SCAN+rVV10's structures. In the DFT code each final energy had a search for lower electronic states with collinear spins, which doesn't try every magnetic order. There is no spin–orbit, zero-point or thermal term, and no vibrations were calculated. The free atom is in each method's lowest state, which needn't be the real atom's.", "search": "The learned potentials PET-MAD-S v1.6.0 and PET-OMat-S v1.0.0 (with D3) and a third one relaxed 550 random, grown and altered starts, and any that split or came within 4.3 Å of its periodic image was dropped. r²SCAN+rVV10 at 450 eV on a 1×1 k-mesh shifted off Γ began to relax 25 of their low structures, and went on with 9, of which 2 had the full settings. A potential also chose some of the relaxations' steps, but every structure here ends on DFT's own forces (at most 0.06 eV/Å, or 0.08 in the other relaxed methods).", "definitions": "A cluster is heaped if an atom sits on top of others, or stands over 1.2 Å above one and clearly further from the slab, so an upright one counts. Any other is called flat, and can be tilted, puckered or even three-dimensional. Either may be a saddle. One under which a bond of the slab has parted counts apart, as reacted. Reactions, alloying and defects weren't searched for. But for their difference, the energies are of the lower of flat and heaped, and a positive binding is a gain.", "known_errors": "This method missed our own marks against measurements. In r²SCAN+rVV10, dimers' binding on metals had a median error of 47% (0.09 eV; always guessing the measured median gives 34%), too strong in 6 of 14, with the right sign in 10 of 11 changes over 0.1 eV. Lone atoms' binding, nearly all on metals, had a median error of 26% (0.53 eV; always guessing the measured median gives 15%), too strong in 21 of 26, with the right sign in 48 of 62 changes over 0.1 eV. Whether the flat cluster of six is the lower gave the observed wetting in 50 of 59 pairs, and wrongly said 'wets' in 9 and 'does not wet' in 0, while guessing that metals alone are wetted gets 50. No nitride, silica or passivated face was among these. A search of twice the effort from another seed, on 25 random pairs of this sort, ended over 0.1 eV lower for 8 of 129 structures and as much higher for 1 (by at most 1.2 eV, or 11% of that one's binding against free atoms). It found 6 forms that the first hadn't, and missed 3. With a denser mesh (and a metal one layer thicker) or a wider sheet, the binding per atom of 12 clusters of four against free atoms moved by at most 0.09 eV (2%). Heaped less flat moved by at most 0.11 eV (10% of its mean size), but for one case whose new search missed the lowest heap, by 2.0 eV.", "doubts": ["Some of these results are doubtful; see the notes after them."], "energies_eV": {"heaped less flat, for the whole cluster (positive if flat is lower)": {"r²SCAN+rVV10": -1.11, "PBEsol": -1.5, "rev-vdW-DF2": -1.39, "HSE06+D3(BJ)": -0.83}, "binding per atom, against lone adatoms": {"r²SCAN+rVV10": 1.22, "PBEsol": 1.45, "rev-vdW-DF2": 1.35, "HSE06+D3(BJ)": 1.0}, "binding of the last atom, against a lone adatom": {"r²SCAN+rVV10": 1.31, "PBEsol": 1.7, "rev-vdW-DF2": 1.51}, "energy per atom over the bulk metal": {"r²SCAN+rVV10": 1.88, "PBEsol": 1.98, "rev-vdW-DF2": 1.88}, "binding per atom, against free atoms": {"r²SCAN+rVV10": 3.9, "PBEsol": 4.69, "rev-vdW-DF2": 4.23, "HSE06+D3(BJ)": 3.34}, "binding against two clusters, of 4 and 2 atoms": {"r²SCAN+rVV10": 1.83, "PBEsol": 2.06, "rev-vdW-DF2": 1.97, "HSE06+D3(BJ)": 1.47}, "binding against two clusters, of 3 and 3 atoms": {"r²SCAN+rVV10": 2.28, "PBEsol": 3.38, "rev-vdW-DF2": 3.34}}, "agreement_on_the_sign": {"heaped less flat, for the whole cluster (positive if flat is lower)": "all 4 methods agree", "binding per atom, against lone adatoms": "all 4 methods agree"}, "structures_in_r²SCAN+rVV10": {"surface_cell_ang": [[11.87, 0.0], [-4.94, 11.03]], "flat": {"shape": "planar", "raised_atoms": 0, "distances_between_neighbours_ang": [2.45, 2.47, 2.51, 2.52, 2.54, 2.55, 2.55, 2.59, 2.61], "each_atom's_nearest_in_the_slab_ang": ["O 2.33", "O 2.16", "O 2.04", "O 2.02", "O 2.05", "O 2.10"], "heights_over_the_clean_slab's_highest_atom_but_H_ang": [0.91, 1.36, 1.12, 1.61, 1.12, 1.22], "largest_move_of_a_slab_atom_but_H_ang": 0.66, "bader_charge_e": 0.11, "atoms'_Hirshfeld_moments_muB": [1.2, 1.5, 0.5, 0.7, 1.0, 1.0], "moment_of_the_cell_muB": 6.0, "highest_filled_and_lowest_empty_level_on_the_mesh_from_the_vacuum_eV": [-4.72, -4.2], "binding_within_the_cluster_lifted_off_and_frozen_eV": 14.28, "binding_of_that_frozen_cluster_to_the_slab_eV": 8.03, "distance_to_its_periodic_image_ang": 5.5, "atoms_from_its_middle_ang": ["Rh -1.10 0.69 -0.31", "Rh 1.16 1.92 0.14", "Rh 1.08 -0.61 -0.11", "Rh 3.23 0.45 0.39", "Rh -1.08 -1.81 -0.11", "Rh -3.30 -0.64 -0.01"], "nearest_slab_atoms_ang": ["O 4.50 0.13 -1.15", "O 1.86 -1.04 -1.95", "O -1.74 -3.42 -1.18", "O -4.63 -0.89 -1.61", "O 1.72 3.06 -1.61", "O -1.44 1.32 -2.53", "Hf 2.82 1.05 -2.10", "Hf -0.30 -0.54 -2.57", "Hf -3.40 0.73 -2.38", "Hf -3.41 -2.66 -2.15", "O -2.29 -1.12 -2.79", "O -1.23 3.69 -1.19", "Hf -0.13 2.96 -2.68"]}, "heaped": {"shape": "three-dimensional", "raised_atoms": 1, "distances_between_neighbours_ang": [2.45, 2.45, 2.49, 2.49, 2.5, 2.54, 2.56, 2.56, 2.56, 2.57, 3.22], "each_atom's_nearest_in_the_slab_ang": ["O 2.16, O 2.22", "O 2.07", "O 2.12", "O 2.18", "O 2.12", "Hf 4.15"], "heights_over_the_clean_slab's_highest_atom_but_H_ang": [0.67, 1.59, 0.77, 1.33, 1.02, 2.69], "largest_move_of_a_slab_atom_but_H_ang": 0.43, "bader_charge_e": 0.13, "atoms'_Hirshfeld_moments_muB": [0.7, 0.9, -0.1, 1.2, 0.5, 0.7], "moment_of_the_cell_muB": 4.0, "highest_filled_and_lowest_empty_level_on_the_mesh_from_the_vacuum_eV": [-4.44, -3.9], "binding_within_the_cluster_lifted_off_and_frozen_eV": 15.66, "binding_of_that_frozen_cluster_to_the_slab_eV": 7.76, "distance_to_its_periodic_image_ang": 7.4, "atoms_from_its_middle_ang": ["Rh -1.62 1.10 -0.67", "Rh 2.82 0.02 0.24", "Rh -1.87 -1.37 -0.57", "Rh 0.81 1.41 -0.01", "Rh 0.68 -1.13 -0.33", "Rh -0.82 -0.04 1.34"], "nearest_slab_atoms_ang": ["O 4.20 -0.30 -1.26", "O 1.61 -1.41 -2.21", "O -2.51 -1.48 -2.59", "O -1.76 0.97 -2.82", "O 1.41 2.66 -1.69", "O -1.62 3.23 -1.30", "Hf 2.54 0.63 -2.22", "O -2.15 -3.81 -1.30", "Hf -0.49 -0.87 -2.71", "Hf -0.41 2.58 -2.83", "Hf -3.73 0.31 -2.51", "Hf -3.77 -3.12 -2.25", "O -4.29 2.41 -1.89", "O -4.87 -1.27 -1.78"]}}, "states_in_HSE06+D3(BJ)": {"flat": {"moment_of_the_cell_muB": 2.0, "highest_filled_and_lowest_empty_level_on_the_mesh_from_the_vacuum_eV": [-4.99, -3.62]}, "heaped": {"moment_of_the_cell_muB": 4.0, "highest_filled_and_lowest_empty_level_on_the_mesh_from_the_vacuum_eV": [-4.87, -3.19]}, "clean slab": {"band_edges_from_the_vacuum_on_a_2x2_mesh_through_Gamma_eV": [-7.52, -1.91]}, "D3's_part_of_heaped_less_flat_which_can_jump_with_coordination_eV": 0.05}, "lone_adatom": {"binding_against_the_free_atom_eV": {"r²SCAN+rVV10": 2.69, "PBEsol": 3.24, "rev-vdW-DF2": 2.88, "HSE06+D3(BJ)": 2.34}, "in_r²SCAN+rVV10": {"each_atom's_nearest_in_the_slab_ang": ["O 2.11, O 2.21"], "heights_over_the_clean_slab's_highest_atom_but_H_ang": [0.48], "largest_move_of_a_slab_atom_but_H_ang": 0.49, "bader_charge_e": 0.06, "atoms'_Hirshfeld_moments_muB": [0.9], "moment_of_the_cell_muB": 1.0, "highest_filled_and_lowest_empty_level_on_the_mesh_from_the_vacuum_eV": [-5.05, -3.24]}}, "free_atom's_unpaired_electrons": {"r²SCAN+rVV10": 3.0, "PBEsol": 3.0, "rev-vdW-DF2": 3.0, "HSE06+D3(BJ)": 3.0}, "bulk_metal_cohesive_energy_eV": {"r²SCAN+rVV10": 5.79, "PBEsol": 6.67, "rev-vdW-DF2": 6.11}, "clean_slab_in_r²SCAN+rVV10": {"band_edges_from_the_vacuum_on_a_2x2_mesh_through_Gamma_eV": [-6.84, -2.35]}, "other_runs": "Those of the lone adatom, the clean slab and the other references are in this pair's record of two atoms, and each smaller cluster's in its own.", "notes_on_the_results": {"doubts": ["With 1 Rh a reacted structure lies lower in r²SCAN+rVV10, so the intact ones that the energies use are only metastable."]}, "run_times": ["relaxations with a learned potential, and not DFT, 5 runs (114 atoms): 2 to 36 s each on one shared H100.", "search for a cluster's structures on the learned potential PET-MAD-S v1.6.0 (114 atoms): 1,379 s on 8 vCPUs (AMD EPYC).", "search for a cluster's structures on the learned potential PET-OMat-S v1.0.0 (114 atoms): 686 s on 8 vCPUs (AMD EPYC).", "r²SCAN+rVV10 points of a first look at a cluster, in the DFT code, 8 runs (114 atoms): 296 to 875 s each on 8 vCPUs (AMD EPYC, Intel Xeon).", "r²SCAN+rVV10 points of a first look at a cluster (first steps chosen on PET-MAD-S v1.6.0, corrected to them), in the DFT code, 10 runs (114 atoms): 368 to 1,068 s each on 8 vCPUs (AMD EPYC, Intel Xeon).", "r²SCAN+rVV10 points of a first look at a cluster (first steps chosen on PET-OMat-S v1.0.0, corrected to them), in the DFT code, 7 runs (114 atoms): 390 to 1,337 s each on 8 vCPUs (AMD EPYC, Intel Xeon).", "r²SCAN+rVV10 points that relax a cluster (first steps chosen on PET-MAD-S v1.6.0, corrected to them), in the DFT code, 4 runs (114 atoms): 154 to 2,089 s each on 8 vCPUs (AMD EPYC).", "r²SCAN+rVV10 points that relax a cluster, in the DFT code, 2 runs (114 atoms): 298 to 320 s each on 8 vCPUs (AMD EPYC).", "r²SCAN+rVV10 points that relax a cluster (first steps chosen on PET-OMat-S v1.0.0, corrected to them), in the DFT code, 3 runs (114 atoms): 263 to 556 s each on 8 vCPUs (AMD EPYC, Intel Xeon).", "r²SCAN+rVV10 points that relax a cluster, with the search for lower states, in the DFT code (114 atoms): 2,075 s on 16 vCPUs (AMD EPYC).", "r²SCAN+rVV10 points that relax a cluster, with the search for lower states (first steps chosen on PET-MAD-S v1.6.0, corrected to them), in the DFT code (114 atoms): 2,322 s on 16 vCPUs (AMD EPYC).", "PBEsol points that relax a cluster, with the search for lower states, in the DFT code (114 atoms): 3,818 s on 16 vCPUs (Intel Xeon).", "rev-vdW-DF2 points that relax a cluster, with the search for lower states, in the DFT code (114 atoms): 4,014 s on 16 vCPUs (Intel Xeon).", "HSE06+D3(BJ) single point of a cluster on its slab, with the search for lower states, in the DFT code, 2 runs (114 atoms): 355 to 570 s each on one H200.", "r²SCAN+rVV10 single points of a cluster lifted off its slab, with the search for lower states, in the DFT code, 2 runs (6 atoms): 844 to 878 s each on 8 vCPUs (Intel Xeon).", "PBEsol points that relax a cluster, with the search for lower states (first steps chosen on PET-MAD-S v1.6.0, corrected to them), in the DFT code (114 atoms): 852 s on 16 vCPUs (Intel Xeon).", "rev-vdW-DF2 points that relax a cluster, with the search for lower states (first steps chosen on PET-MAD-S v1.6.0, corrected to them), in the DFT code (114 atoms): 763 s on 16 vCPUs (AMD EPYC)."]}